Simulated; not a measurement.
{"formula": "Zr4PdPt3", "space_group": "Pm", "property": "Bader charges", "method": {"name": "r²SCAN, with Bader's analysis of the density", "program": "our DFT code", "known_error": "In our tests on over 100 crystals, our DFT code's and VASP's mean charges of an element differed by 0.01 e in the median, and by about 0.3 e at most, in perchlorates, where our DFT code's match a calculation with all the electrons."}, "notes": ["Sites are numbered by element in the order of the structure's list, and are given only where an element's atoms differ by 0.05 e or more.", "A Bader charge is not an oxidation state: in a salt it's usually smaller, and in an alloy it also counts how the atoms share the space.", "Our own script averages the atoms' charges, and gives any maximum of the density on a bond between two like atoms of a non-metal or metalloid to those atoms.", "Electrons between the atoms, as in an electride, count as an atom's unless the density has a maximum there.", "The values leave out spin–orbit coupling."], "structure": {"cell": {"a": 5.439, "b": 4.371, "c": 6.424, "beta": 90.13}, "sites": [["Zr", "1a", 0, 0, 0], ["Zr", "1a", 0.2064, 0, 0.4994], ["Zr", "1b", 0.4936, 0.5, 0.1455], ["Zr", "1b", 0.7108, 0.5, 0.6398], ["Pd", "1a", 0.5146, 0, 0.8679], ["Pt", "1a", 0.6879, 0, 0.3648], ["Pt", "1b", 0.012, 0.5, 0.2735], ["Pt", "1b", 0.1982, 0.5, 0.7769]], "relaxed_in": "r²SCAN", "starting_structure": "a guess, made by putting other elements into another crystal's structure, and relaxing or resizing it with learned potentials"}, "values": {"mean_charges_e": {"Zr": 1.74, "Pd": -1.4, "Pt": -1.85}, "charges_of_unlike_sites_e": {"Pt1": -1.86, "Pt2": -1.8, "Pt3": -1.9}, "mean_basin_volumes_Å3": {"Zr": 13.8, "Pd": 22.3, "Pt": 25.1}}, "ground_state": {"method": "r²SCAN", "program": "our DFT code", "energy_above_hull_meV_per_atom": 8, "magnetic_order": "none"}, "run_times": {"this_property": ["Our DFT code, r²SCAN single point with Bader charges (8 atoms, 560 k-points): 25 s on 16 vCPUs (AMD EPYC)."]}}